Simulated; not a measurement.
{"material": "amorphous Si₈₃Ta₁₇ oxynitride with 12% N", "family": "silicate, aluminate and oxynitride glasses", "design": {"Al": 0, "Mg": 0, "Sr": 0, "La": 0, "Y": 0, "Sc": 0, "Ta": 17, "Ti": 0, "nitrogen": 12}, "nominal_atomic_percent": {"Si": 27.98, "Ta": 5.73, "O": 58.34, "N": 7.96}, "method": "One small cell of this glass, which a learned potential quenched from the melt. r²SCAN in the DFT code relaxed the atoms without spin, in a cell whose volume the potential had set, and HSE06 was run on the result. A gap lies between a cell's highest filled and lowest empty levels at Γ, so tail and defect states count. The formation energy is from the elements' crystals and O₂ and N₂ molecules, with no correction. The quench is many orders of magnitude faster than any real melt's, and the glass has no hydrogen or pores, so a deposited film may be denser or lighter. This composition may crystallise, unmix or lose nitrogen when it is really melted.", "check_against_measurements": "None of these values has been checked against measurements.", "atoms_in_the_cell": {"N": 6, "O": 47, "Si": 23, "Ta": 4}, "shows_crystalline_order": false, "formation_energy_ev_per_atom": -2.652, "r2scan_gap_ev": 3.702, "hse06_gap_ev": 4.731, "relaxation": {"converged": true, "steps": 18, "energy_change_ev": -0.287, "largest_force_left_ev_per_angstrom": 0.021}, "structure_from_the_learned_potential": {"cubic_cell_side_angstrom": 10.584, "positions_angstrom": {"N": [[1.5, 4.208, 8.754], [1.327, 1.712, 5.147], [6.351, 6.51, 9.439], [6.643, 1.058, 4.258], [5.238, 10.052, 9.648], [9.074, 5.349, 2.526]], "O": [[5.739, 2.204, 9.272], [8.278, 7.42, 4.282], [0.292, 6.428, 0.806], [2.706, 9.404, 5.147], [2.876, 4.069, 5.103], [10.554, 3.899, 5.998], [1.314, 6.626, 9.073], [7.957, 4.875, 4.973], [7.727, 9.776, 0.191], [5.778, 10.383, 1.933], [5.895, 8.048, 1.007], [5.352, 4.874, 5.505], [8.318, 8.441, 8.496], [3.951, 7.581, 9.747], [9.073, 5.587, 9.233], [4.363, 4.847, 3.08], [6.288, 5.46, 1.45], [1.498, 5.964, 6.581], [3.249, 2.455, 9.924], [0.827, 10.066, 7.224], [7.106, 4.939, 7.426], [2.908, 2.479, 7.284], [3.738, 5.912, 7.872], [2.37, 9.733, 9.337], [7.938, 9.687, 3.19], [3.82, 6.737, 4.962], [9.409, 6.317, 6.893], [6.63, 2.789, 6.132], [0.252, 3.402, 3.285], [5.63, 0.609, 7.038], [6.588, 3.487, 3.333], [9.016, 2.221, 4.704], [9.929, 8.08, 2.45], [8.598, 2.551, 2.246], [8.266, 7.075, 0.696], [1.089, 1.458, 8.929], [4.527, 4.703, 9.889], [6.281, 7.447, 6.673], [7.672, 0.451, 8.618], [10.208, 9.486, 4.615], [5.539, 9.214, 4.451], [4.196, 1.788, 5.182], [10.35, 3.821, 0.643], [5.149, 3.084, 1.166], [10.123, 10.054, 9.509], [4.025, 8.872, 7.449], [10.413, 6.052, 4.599]], "Si": [[4.036, 5.134, 4.646], [9.715, 3.777, 2.141], [5.615, 4.212, 2.246], [3.868, 9.079, 9.072], [2.117, 5.679, 8.041], [4.709, 3.107, 10.185], [6.703, 6.72, 0.52], [6.778, 4.371, 5.985], [6.41, 10.184, 3.432], [10.558, 2.799, 4.784], [6.134, 9.593, 0.538], [7.719, 2.303, 3.642], [9.535, 6.746, 1.616], [9.098, 8.708, 3.675], [4.68, 6.187, 9.214], [6.049, 0.712, 8.637], [2.818, 2.527, 5.66], [5.739, 1.519, 5.665], [0.02, 5.543, 6.112], [2.164, 2.649, 8.725], [8.512, 9.82, 9.339], [8.857, 5.903, 4.121], [0.973, 10.426, 8.822]], "Ta": [[1.173, 10.271, 5.416], [0.146, 5.225, 9.912], [4.765, 8.148, 5.845], [7.797, 6.647, 7.998]]}}, "structure_relaxed_by_dft": {"cubic_cell_side_angstrom": 10.584, "positions_angstrom": {"N": [[1.616, 4.133, 8.824], [1.302, 1.71, 5.194], [6.388, 6.44, 9.496], [6.64, 1.125, 4.21], [5.239, 10.009, 9.55], [9.144, 5.406, 2.548]], "O": [[5.84, 2.159, 9.275], [8.282, 7.429, 4.327], [0.291, 6.507, 0.775], [2.497, 9.485, 5.013], [2.879, 4.062, 5.129], [10.559, 3.876, 6.112], [1.417, 6.527, 9.148], [8.029, 4.899, 5.012], [7.708, 9.748, 0.144], [5.763, 10.51, 1.802], [5.872, 8.091, 1.017], [5.349, 4.993, 5.403], [8.39, 8.301, 8.55], [4.009, 7.541, 9.652], [9.159, 5.255, 9.441], [4.304, 4.751, 3.04], [6.287, 5.518, 1.542], [1.567, 5.906, 6.638], [3.36, 2.346, 9.916], [0.808, 10.039, 7.249], [7.069, 5.171, 7.362], [2.923, 2.414, 7.28], [3.811, 5.815, 7.852], [2.351, 9.66, 9.385], [7.767, 9.632, 3.144], [3.632, 6.736, 4.794], [9.543, 6.213, 7.096], [6.599, 2.907, 6.118], [0.266, 3.491, 3.441], [5.64, 0.684, 6.989], [6.64, 3.552, 3.341], [9.012, 2.227, 4.76], [9.838, 8.145, 2.433], [8.673, 2.604, 2.292], [8.261, 7.057, 0.634], [1.136, 1.4, 8.976], [4.563, 4.647, 9.891], [5.929, 7.626, 6.285], [7.689, 0.328, 8.51], [10.028, 9.602, 4.582], [5.248, 9.422, 4.256], [4.204, 1.823, 5.141], [0.008, 3.811, 0.823], [5.26, 3.072, 1.157], [10.118, 10.011, 9.512], [3.82, 8.931, 7.357], [10.433, 6.071, 4.703]], "Si": [[3.984, 5.156, 4.586], [9.798, 3.812, 2.239], [5.627, 4.216, 2.258], [3.842, 9.036, 8.984], [2.208, 5.59, 8.08], [4.795, 3.055, 10.184], [6.666, 6.75, 0.572], [6.751, 4.506, 5.941], [6.287, 10.275, 3.345], [10.545, 2.813, 4.883], [6.107, 9.613, 0.473], [7.753, 2.358, 3.655], [9.533, 6.794, 1.602], [8.98, 8.745, 3.664], [4.735, 6.124, 9.186], [6.078, 0.674, 8.574], [2.827, 2.518, 5.661], [5.753, 1.602, 5.63], [0.087, 5.506, 6.182], [2.241, 2.561, 8.755], [8.515, 9.743, 9.31], [8.906, 5.942, 4.159], [0.983, 10.374, 8.85]], "Ta": [[1.0, 10.318, 5.423], [0.337, 5.14, 10.048], [4.461, 8.288, 5.625], [8.084, 6.412, 8.361]]}}, "run_times": ["a learned potential's quench at 7 K/ps in LAMMPS, 4 melts to a run, 4 runs (398 to 403 atoms): 3,013 to 4,165 s each on 4 vCPUs (AMD EPYC, Intel Xeon).", "a learned potential's quench of 6 small cells in LAMMPS (77 atoms): 168 s on 4 vCPUs (Intel Xeon).", "r²SCAN relaxation, 6 runs (77 to 83 atoms): 25 to 144 s each on 16 vCPUs (AMD EPYC, Intel Xeon).", "r²SCAN single point, 6 runs (77 to 83 atoms): 6 to 9 s each on 16 vCPUs (AMD EPYC, Intel Xeon).", "HSE06 single point, 6 runs (77 to 83 atoms): 13 to 19 s each on 16 vCPUs (AMD EPYC, Intel Xeon)."]}